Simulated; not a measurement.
{"subject": "a clean grain boundary", "material": "TiN (rock salt)", "boundary": "Σ33 (441)[1-10] symmetric tilt boundary", "method": "Plane-wave PAW DFT in our DFT code, at 0 K, without vibrations or spin–orbit coupling. The cell is a periodic bicrystal of 152 atoms, with two equivalent boundaries about 14 Å apart. r²SCAN relaxed its atoms (to 0.01 eV/Å, from a shaken start in place of the program's test for saddles) and its third vector, with the other two held at r²SCAN's bulk lattice. The boundary's energy is the bicrystal's excess over the perfect crystal, on the same k-points in the plane. The work of separation is the energy to part one boundary into two faces in 2 times its repeat, so it has no plastic work and no larger reconstruction. The faces are as the cut leaves them, and may keep part of the boundary. They may also be rough, or rebuild within that repeat as they relax. r²SCAN relaxed the faces on a coarser mesh, and their energy is on one as fine as the bicrystal's. Wherever its k-points in the plane aren't the bicrystal's, the work counts from a further single point of the bicrystal on them. The values in PBEsol and RPBE are single points on r²SCAN's structures, scaled evenly to each method's own bulk volume. The bicrystal's mesh has 72 k-points, a Gaussian smearing of 0.15 eV is extrapolated to none, and the smooth cutoff's middle is 510 eV in r²SCAN, 480 eV in PBEsol and 480 eV in RPBE. The search for lower electronic states was on for these energies.", "search": "Potentials only proposed the structures. 694 trials, many with annealing, varied the grains' slide and the boundary's number of atoms, in one coincidence cell alone, at the crystal's own composition. Most ran on the learned potential NEP89, and the learned potential PET-MAD ranked the best. The first two searches, which were independent, ended on the same energy. r²SCAN relaxed 3 candidates, and this is the lowest that ended soundly, or the simplest within 0.003 J/m² plus 0.7% of it. The cut is the weakest that the potential found in 863 trials, in the boundary's own repeat and a larger one. It tried flat and wavy cuts, and others from annealing which side each atom goes to, on a fitted count of broken bonds.", "lab_check": "Our energies of conducting compounds' boundaries have no lab check, as we found no usable measurement.", "our_tests": "These are of samples from all our crystals. Of 62 boundaries searched again, about three times as long and from other seeds, 4 fell by 3 to 5% in energy and no other by over 1%. In 30, grains 1.7 times as thick changed the energy by 1.3% on average (at most 6.5%), and the excess volume by 0.03 Å (10% of its mean). Relaxing 13 again, with no symmetry and the program's own tolerances and test for saddles, left 12 within 0.5%, while one grain of the other transformed. On six, VASP's r²SCAN was within 3% of our DFT code's in the work of separation, and in the energy within 4%, or 0.003 J/m² for a twin of 0.02.", "doubts": ["Its work of separation is an upper bound, as a larger repeat or a further search may find a weaker cut."], "geometry": {"relation": "The upper grain is the lower one turned by 180° about the boundary's normal.", "disorientation_deg": 20.1, "lower_grain's_directions": {"x": "[1-10]", "y": "[11-8]"}, "r²SCAN_lattice_constants_A": [4.232, 4.232, 4.232], "in_series": ["symmetric tilt about [1-10], at 159.9° (the tilt angle, which is 0° on (001))"]}, "boundary_energy_J_m2": {"r²SCAN": 2.322, "PBEsol": 2.386, "RPBE": 1.996}, "work_of_separation_J_m2": {"r²SCAN": 2.71, "PBEsol": 2.85, "RPBE": 1.84}, "agreement": "The methods agree on the sign of the boundary's energy, and span 17% of r²SCAN's value. The methods agree on the sign of the work of separation, and span 37% of r²SCAN's value.", "r²SCAN_plain_faces": {"about": "r²SCAN relaxed the perfect crystal's slab, 14 Å thick or more and in its smallest repeat, at the flat cut on this plane that the potential found weakest. Where the grains' planes differ, it's the mean of their two slabs. They weren't rebuilt, and here lie well above the faces that the boundary's own cut leaves. The work to those faces is the work of that cleaving less the boundary's energy.", "work_of_cleaving_the_perfect_crystal_J_m2": 6.06, "work_of_separation_to_those_faces_J_m2": 3.74}, "r²SCAN_form": {"about": "A bond joins unlike atoms within 2.64 Å, so any between like atoms go uncounted. An atom is disturbed if its nearest shells, of twelve or more atoms, lie, as a root mean square, over a tenth of the shortest bond from their places in either grain. A hole's radius is the distance from its middle to the nearest nucleus. Counts are for one boundary.", "excess_volume_A3_per_A2": 0.43, "repeat_in_coincidence_cells": 1, "repeat's_area_A2": 51.4, "the_boundary's_plane_is": "a glide plane", "disturbed_atoms_per_nm2": 46.7, "net_bonds_missing_per_nm2": 11.7, "bonds_cut_in_separation_per_nm2": 29.2, "shortest_distances_A": {"bicrystal": {"N–N": 2.7, "N–Ti": 2.0, "Ti–Ti": 2.69}, "bulk": {"N–N": 2.99, "N–Ti": 2.12, "Ti–Ti": 2.99}}, "roomiest_hole's_radius_A": {"bicrystal": 2.0, "bulk": 1.83}}, "r²SCAN_sites": {"about": "The 12 most disturbed of the boundary's unlike sites, and then the bulk's.", "columns": ["element", "height_over_the_boundary_A", "in_each_repeat", "bonds", "shortest_bond_A", "mean_bond_A", "voronoi_volume_A3", "bader_charge_e"], "rows": [["Ti", 0.65, 2, 5, 2.0, 2.03, 10.0, 1.72], ["N", 0.67, 2, 5, 2.0, 2.05, 10.2, -1.68], ["Ti", 1.56, 2, 4, 2.05, 2.09, 13.1, 1.44], ["N", 1.61, 2, 4, 2.02, 2.03, 12.5, -1.6], ["N", 0.84, 2, 6, 2.05, 2.2, 10.9, -1.88], ["Ti", 0.9, 2, 6, 2.05, 2.21, 11.0, 1.83], ["Ti", 1.99, 2, 6, 2.03, 2.08, 9.0, 1.91], ["N", 2.02, 2, 6, 2.05, 2.1, 9.1, -1.83], ["Ti", 2.93, 2, 6, 2.02, 2.1, 9.2, 1.89], ["N", 2.95, 2, 6, 2.05, 2.1, 9.2, -1.84], ["Ti", 0.77, 2, 6, 2.11, 2.14, 9.7, 1.79], ["N", 0.76, 2, 6, 2.02, 2.13, 9.7, -1.8], ["Ti", "bulk", null, 6, 2.12, 2.12, 9.5, 1.83], ["N", "bulk", null, 6, 2.12, 2.12, 9.5, -1.83]]}, "r²SCAN_other_forms": [{"repeat_in_coincidence_cells": 1, "boundary_energy_J_m2": 2.368, "excess_volume_A3_per_A2": 0.43}, {"repeat_in_coincidence_cells": 1, "boundary_energy_J_m2": 2.469, "excess_volume_A3_per_A2": 0.43}], "r²SCAN_structure": {"about": "The relaxed bicrystal, in Cartesian Å. One boundary lies at z = 14.43, and the other at about 0.", "cell": [[2.993, 0.0, 0.0], [0.0, 17.191, 0.0], [0.0, 0.0, 28.861]], "atoms": ["Ti 2.24 12.70 0.65", "N 0.75 4.20 0.67", "N 2.24 10.68 0.76", "Ti 0.75 2.02 0.77", "N 0.75 17.07 0.84", "Ti 2.24 8.48 0.90", "Ti 0.75 15.16 1.56", "N 2.24 6.55 1.61", "Ti 2.24 4.56 1.99", "N 0.75 13.02 2.02", "N 2.24 2.32 2.23", "Ti 0.75 10.86 2.28", "Ti 2.24 0.24 2.45", "N 0.75 8.83 2.50", "Ti 0.75 6.84 2.93", "N 2.24 15.37 2.95", "Ti 2.24 13.28 3.40", "N 0.75 4.72 3.43", "Ti 0.75 2.56 3.70", "N 2.24 11.17 3.73", "N 0.75 0.51 4.01", "Ti 2.24 9.09 4.06", "Ti 0.75 15.66 4.41", "N 2.24 7.04 4.48", "Ti 2.24 4.97 4.85", "N 0.75 13.55 4.86", "N 2.24 2.86 5.16", "Ti 0.75 11.43 5.20", "Ti 2.24 0.79 5.54", "N 0.75 9.36 5.56", "N 2.24 15.89 5.90", "Ti 0.75 7.31 5.96", "Ti 2.24 13.81 6.31", "N 0.75 5.22 6.32", "Ti 0.75 3.12 6.63", "N 2.24 11.71 6.66", "N 0.75 1.04 7.00", "Ti 2.24 9.63 7.04", "Ti 0.75 16.16 7.39", "N 2.24 7.56 7.43", "N 0.75 14.07 7.77", "Ti 2.24 5.48 7.80", "N 2.24 3.38 8.11", "Ti 0.75 11.98 8.12", "Ti 2.24 1.29 8.47", "N 0.75 9.89 8.53", "N 2.24 16.42 8.87", "Ti 0.75 7.81 8.89", "Ti 2.24 14.36 9.23", "N 0.75 5.73 9.27", "N 2.24 12.23 9.57", "Ti 0.75 3.62 9.58", "N 0.75 1.55 9.95", "Ti 2.24 10.13 10.02", "Ti 0.75 16.70 10.37", "N 2.24 8.08 10.42", "N 0.75 14.62 10.70", "Ti 2.24 6.04 10.73", "N 2.24 3.87 11.00", "Ti 0.75 12.50 11.03", "N 0.75 10.42 11.48", "Ti 2.24 1.75 11.50", "N 2.24 16.96 11.93", "Ti 0.75 8.36 11.98", "Ti 2.24 14.93 12.15", "N 0.75 6.27 12.20", "N 2.24 12.77 12.41", "Ti 0.75 4.04 12.44", "N 0.75 2.04 12.82", "Ti 2.24 10.63 12.87", "Ti 0.75 0.12 13.54", "N 2.24 8.71 13.59", "Ti 2.24 6.58 13.66", "N 0.75 15.11 13.67", "N 2.24 4.40 13.76", "Ti 0.75 13.09 13.78", "Ti 0.75 4.49 15.08", "N 2.24 12.99 15.10", "N 0.75 6.51 15.19", "Ti 2.24 15.17 15.20", "N 2.24 0.12 15.27", "Ti 0.75 8.71 15.33", "Ti 2.24 2.03 15.99", "N 0.75 10.64 16.04", "Ti 0.75 12.63 16.43", "N 2.24 4.17 16.45", "N 0.75 14.87 16.66", "Ti 2.24 6.33 16.71", "Ti 0.75 16.95 16.88", "N 2.24 8.36 16.93", "Ti 2.24 10.35 17.36", "N 0.75 1.83 17.38", "Ti 0.75 3.91 17.83", "N 2.24 12.47 17.86", "Ti 2.24 14.64 18.13", "N 0.75 6.02 18.16", "N 2.24 16.68 18.44", "Ti 0.75 8.11 18.49", "Ti 2.24 1.53 18.84", "N 0.75 10.15 18.91", "Ti 0.75 12.22 19.28", "N 2.24 3.64 19.29", "N 0.75 14.33 19.59", "Ti 2.24 5.76 19.63", "Ti 0.75 16.40 19.97", "N 2.24 7.83 19.99", "N 0.75 1.30 20.33", "Ti 2.24 9.88 20.39", "Ti 0.75 3.38 20.74", "N 2.24 11.97 20.75", "Ti 2.24 14.07 21.06", "N 0.75 5.48 21.09", "N 2.24 16.15 21.43", "Ti 0.75 7.56 21.47", "Ti 2.24 1.03 21.82", "N 0.75 9.63 21.86", "N 2.24 3.12 22.20", "Ti 0.75 11.72 22.23", "N 0.75 13.82 22.54", "Ti 2.24 5.21 22.55", "Ti 0.75 15.90 22.90", "N 2.24 7.30 22.96", "N 0.75 0.77 23.30", "Ti 2.24 9.38 23.32", "Ti 0.75 2.83 23.66", "N 2.24 11.46 23.70", "N 0.75 4.96 24.00", "Ti 2.24 13.57 24.01", "N 2.24 15.64 24.38", "Ti 0.75 7.06 24.45", "Ti 2.24 0.49 24.80", "N 0.75 9.11 24.85", "N 2.24 2.58 25.13", "Ti 0.75 11.15 25.17", "N 0.75 13.32 25.43", "Ti 2.24 4.69 25.46", "N 2.24 6.77 25.91", "Ti 0.75 15.44 25.93", "N 0.75 0.23 26.36", "Ti 2.24 8.83 26.41", "Ti 0.75 2.26 26.58", "N 2.24 10.92 26.63", "N 0.75 4.42 26.84", "Ti 2.24 13.16 26.87", "N 2.24 15.15 27.25", "Ti 0.75 6.56 27.30", "Ti 2.24 17.08 27.97", "N 0.75 8.48 28.02", "Ti 0.75 10.61 28.09", "N 2.24 2.08 28.10", "N 0.75 12.79 28.19", "Ti 2.24 4.10 28.21"]}, "notes_on_the_results": {"doubts": ["In r²SCAN, PBEsol and RPBE the cleaved cell is spin-polarised."]}, "run_times": ["search for the boundary's low forms, on the learned potential NEP89 (in LAMMPS) and the learned potential PET-MAD, 2 runs: 520 to 557 s each on 16 vCPUs (Intel Xeon).", "r²SCAN relaxation of the bulk, in our DFT code (2 atoms): 16 s on 16 vCPUs (AMD EPYC).", "r²SCAN relaxation of one form of the boundary, with single points of it and of the perfect crystal, in our DFT code, 3 runs (148 to 152 atoms): 350 to 770 s each on 32 vCPUs (AMD EPYC, AMD EPYC 9755, Intel Xeon).", "r²SCAN single points of the bicrystal and the perfect crystal, in our DFT code, 3 runs (78 to 152 atoms): 1,339 to 3,130 s each on 32 vCPUs (AMD EPYC, AMD EPYC 9755, Intel Xeon).", "search for the weakest cut, on the learned potential PET-MAD, 2 runs (152 to 304 atoms): 117 to 258 s each on 16 vCPUs (AMD EPYC, Intel Xeon).", "r²SCAN relaxation and single point of the cleaved cell, in our DFT code, 2 runs (152 atoms): 9,404 to 16,736 s each on 32 vCPUs (AMD EPYC 9755).", "search for the weakest cut, by annealing on broken bonds and then on the learned potential PET-MAD, 2 runs (152 to 304 atoms): 155 to 602 s each on 16 vCPUs (AMD EPYC, Intel Xeon).", "r²SCAN relaxation and single point of the cleaved cell, in our DFT code, 2 runs (78 to 304 atoms): 142 to 722 s each on one H100.", "r²SCAN single point of the bicrystal, on the k-points of its wider cleaved cell, in our DFT code (152 atoms): 57 s on one H100.", "PBEsol relaxation of the bulk, in our DFT code (2 atoms): 14 s on 16 vCPUs (AMD EPYC).", "PBEsol single points of the bicrystal and the perfect crystal, in our DFT code (78 atoms): 724 s on 32 vCPUs (Intel Xeon).", "PBEsol single point of the cleaved cell, in our DFT code (304 atoms): 118 s on one H100.", "PBEsol single point of the bicrystal, on the k-points of its wider cleaved cell, in our DFT code (152 atoms): 21 s on one H100.", "RPBE relaxation of the bulk, in our DFT code (2 atoms): 17 s on 16 vCPUs (AMD EPYC).", "RPBE single points of the bicrystal and the perfect crystal, in our DFT code (78 atoms): 1,844 s on 32 vCPUs (Intel Xeon).", "RPBE single point of the cleaved cell, in our DFT code (304 atoms): 111 s on one H100.", "RPBE single point of the bicrystal, on the k-points of its wider cleaved cell, in our DFT code (152 atoms): 24 s on one H100.", "search for the perfect crystal's weakest flat cut, on the learned potential PET-MAD (78 atoms): 34 s on 8 vCPUs (AMD EPYC)."]}